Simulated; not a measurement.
{"formula": "Gd2Ir2O7", "space_group": "Fd-3m", "property": "plasma frequency and Fermi velocity", "method": {"name": "r²SCAN", "program": "The DFT code and BoltzTraP2 26.3.1", "known_error": "In our tests on 28 metals, its plasma frequencies missed the measured ones by 13% in the median and were mostly too high, most of all in the magnets Fe and FeSn, at 1.7 and 2.6 times the measured."}, "notes": ["BoltzTraP2 interpolated the bands from 84 irreducible k-points. The sums over the Fermi surface are at 300 K, without spin–orbit coupling. The plasma frequency is Drude's, unscreened. All electrons are taken to have one mean free path λ, which isn't calculated. Correlations that make electrons heavier are left out.", "These are the figures of the magnetic order that is given, and can change much with that order.", "The remaining notes are on the crystal's structure and ground state.", "Without a U, r²SCAN can turn an insulating oxide or halide with moments into a metal.", "The magnetic orders were compared without spin–orbit coupling, which is strong on Ir, and can change which is lowest.", "r²SCAN can give a metal moments that are too large, or that the real one lacks, and can choose the wrong order."], "caution": "The crystal's structure or ground state is in some doubt; see the notes after the results.", "values": {"plasma_frequency_eV": 1.55, "rms_fermi_velocity_1e5_m_per_s": 2.07, "resistivity_times_mean_free_path_1e-16_ohm_m2": 44.9, "spin_polarisation_of_current_percent": -99}, "structure": {"origin_choice": 2, "cell": {"a": 10.249}, "sites": [["Gd", "16c", 0, 0, 0], ["Ir", "16d", 0.5, 0.5, 0.5], ["O", "8a", 0.125, 0.125, 0.125], ["O", "48f", 0.4151, 0.125, 0.125]], "relaxed_in": "r²SCAN", "starting_structure": "a guess, made by putting other elements into another crystal's structure, and relaxing or resizing it with learned potentials"}, "ground_state": {"method": "r²SCAN", "program": "dft", "energy_above_hull_meV_per_atom": 0, "magnetic_order": "ferromagnetic", "kind_of_order_is_decided_in_this_method": false}, "notes_on_the_results": {"notes": ["The mean plasma frequency is 0.13 eV for the majority spin and 1.54 eV for the minority spin, which add in squares. In these sums the two spins have 0.01 and 0.25 states per eV and atom, with root-mean-square velocities of 0.86 and 2.10 × 10⁵ m/s. With one relaxation time, the current's spin polarisation is 99%, in favour of the minority spin.", "The remaining notes are on the crystal's structure and ground state.", "The magnetic order is undecided, since the lowest states are too close to rank with confidence.", "The Ir ions lie on a symmetry axis and, by a rough count from the net moment, may have their d level partly filled, and no run started from a Jahn–Teller distortion that alternates from ion to ion. So r²SCAN could have missed a gap that needs such a distortion, or an order of the orbitals or charges.", "Spin–orbit coupling takes the ground state's density of states at the Fermi level from 0.26 to 0.37 per eV per atom."]}, "run_times": {"this_property": ["r²SCAN single point with band energies, 7 runs (22 atoms, 432 k-points, spin-polarised): from 13 s (bands at 35 k-points) to 42 s (bands at 160 k-points) on 16 vCPUs (AMD EPYC), summing to 3.7 min.", "BoltzTraP2, band interpolation and Boltzmann transport, 3 runs (22 atoms): from 4 s (11 bands, 35 irreducible k-points) to 6 s (11 bands, 84 irreducible k-points) on 4 vCPUs (AMD EPYC), summing to 16 s.", "Together these used 60 vCPU-minutes."]}}